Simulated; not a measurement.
{"formula": "RhPt3Si4", "space_group": "Pm", "property": "plasma frequency and Fermi velocity", "method": {"name": "r²SCAN", "program": "The DFT code and BoltzTraP2 26.3.1", "known_error": "In our tests on 28 metals, its plasma frequencies missed the measured ones by 13% in the median and were mostly too high, most of all in the magnets Fe and FeSn, at 1.7 and 2.6 times the measured."}, "notes": ["BoltzTraP2 interpolated the bands from 473 irreducible k-points. The sums over the Fermi surface are at 300 K, without spin–orbit coupling. The plasma frequency is Drude's, unscreened. All electrons are taken to have one mean free path λ, which isn't calculated. Correlations that make electrons heavier are left out."], "structure": {"cell": {"a": 5.514, "b": 3.553, "c": 6, "beta": 90.31}, "sites": [["Rh", "1a", 0, 0, 0], ["Pt", "1a", 0.4992, 0, 0.1079], ["Pt", "1b", 0.493, 0.5, 0.499], ["Pt", "1b", 0.9945, 0.5, 0.6117], ["Si", "1a", 0.3144, 0, 0.7271], ["Si", "1a", 0.826, 0, 0.3779], ["Si", "1b", 0.1707, 0.5, 0.219], ["Si", "1b", 0.6844, 0.5, 0.8892]], "relaxed_in": "r²SCAN", "starting_structure": "a guess, made by putting other elements into another crystal's structure, and relaxing or resizing it with learned potentials"}, "values": {"plasma_frequency_eV": 4.28, "rms_fermi_velocity_1e5_m_per_s": 6.81, "resistivity_times_mean_free_path_1e-16_ohm_m2": 19.4, "lowest_plasma_frequency_eV": 3.83, "highest_plasma_frequency_eV": 4.89, "resistivity_times_mean_free_path_along_best_axis_1e-16_ohm_m2": 16.0, "resistivity_times_mean_free_path_along_worst_axis_1e-16_ohm_m2": 23.5}, "ground_state": {"method": "r²SCAN", "program": "dft", "energy_above_hull_meV_per_atom": 0, "magnetic_order": "none"}, "notes_on_the_results": {"notes": ["The plasma frequency is 4.89 eV along b, 4.06 along a and 3.83 along c, with a root mean square of 4.28. On their own k-mesh, these sums have 0.22 states per eV and atom at the Fermi level.", "The resistivity times λ is 16.0 × 10⁻¹⁶ Ω m² along b, 20.0 along a and 23.5 along c, with a harmonic mean of 19.4."]}, "run_times": {"this_property": ["r²SCAN single point with band energies, 3 runs (8 atoms, 400 k-points): from 13 s (bands at 174 k-points) to 19 s (bands at 320 k-points) on 16 vCPUs (AMD EPYC), summing to 46 s.", "BoltzTraP2, band interpolation and Boltzmann transport, 2 runs (8 atoms, 4 bands): 7 s (174 irreducible k-points) and 9 s (473 irreducible k-points) on 4 vCPUs (AMD EPYC).", "Together these used 13 vCPU-minutes."]}}